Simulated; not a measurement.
{"property": "how strain changes a point defect's energies", "host": "wurtzite AlN", "formula": "AlN", "defect": "O on a site of N paired with O on a site of N", "symbol": "O_N–O_N", "method": "Plane-wave PAW DFT, in a supercell of 160 sites with one k-point away from Γ, Gaussian smearing of 0.01 eV and no symmetry, at 0 K and without vibrations, dispersion or spin–orbit coupling. Each charge starts from its own lowest site, structure and spin, which a search of many sites, rebonded shapes and random moves had found in r²SCAN and HSE06, without strain and with an older build. HSE06 relaxed the atoms to 0.005 eV/Å without strain, and to 0.01 at each strain of the series. DD-r²SCAN and r²SCAN each moved the atoms again, without strain. Each method has its own lattice and elastic constants, and its cutoff's middle is 510 eV in HSE06, 570 eV in DD-r²SCAN and 570 eV in r²SCAN. DD-r²SCAN is a dielectric-dependent global hybrid on r²SCAN, whose 23.6% of exact exchange is the inverse of r²SCAN's optical permittivity. G₀W₀ gives only the slope of the host's gap, on r²SCAN's orbitals and lattice and among 6×6×2 k-points, and warned that its gap or screening isn't converged. Each relaxed cell was searched for lower electronic states. A strained one starts from the unstrained structure and magnetic order, so another form may come lower under strain. Dipoles come from the stress less the perfect supercell's, averaged over the defect's own symmetry. Charged formation energies have Kumagai and Oba's correction, with r²SCAN's static permittivity and its slope in the strain. Their dipoles take the band edge's own slope, in place of the program's estimated offset.", "known_error": "Against measurements, and as a share of their mean size, HSE06 missed the volumes of 12 dopants in Si, Ge, GaAs and diamond by 20% on average, the pressure shifts of 16 levels in Si, Ge, GaAs and InP by 19%, and the traceless dipoles of 6 defects in Si and diamond by 26%, with every clear sign right. Most of those levels' shifts are largely the band's own. No other host was checked, and so no oxide or nitride.", "definitions": "Strain and stress are positive in tension. The conventional cell's a lies along x and its b in the plane of x and y, and tensors are listed as xx, yy, zz, yz, xz and xy. The elastic dipole is minus the formation energy's slope in the strain, with the atoms' chemical potentials fixed. The relaxation volume is that energy's slope in the pressure, where 1 Å³ is 6.24 meV/GPa. It's the crystal's change of volume at a fixed number of sites. An atom's listed neighbours are only its nearest, and may leave out bonds that are over about a tenth longer. A charged defect's values depend on where its electrons go, and have the Fermi level tied to the valence band's top unless they name the conduction band. Where a strain splits either edge, dipoles and slopes take its mean, while the series takes the highest valence state and the lowest conduction one. Under biaxial strain the crystal is a film on the named plane with a free face, and under uniaxial stress a bar along the named direction with free sides, both by linear elasticity. Slopes are for the printed orientation under each equivalent plane or direction. The series takes at each sign the one that lowers the energy most, as if the defect could turn. Each charge is oriented and turned by itself, so the difference of two charges' printed slopes needn't be a level's. The values hold only for the printed form and its copies under the host's symmetry. Any form on an unlike site or along an unlike bond (basal instead of along c, or the reverse) wasn't strained, though it can lie close in energy and have slopes of the other sign.", "notes": ["At the charge +2: In the search this pair lay above its separated parts at every Fermi level, so it isn't bound, and would last only while they can't move."], "host_crystal": {"space_group": "P6_3mc", "a_b_c_Å": {"HSE06": [3.105, 3.105, 4.968], "DD-r²SCAN": [3.094, 3.094, 4.951], "r²SCAN": [3.107, 3.107, 4.979]}, "volume_per_atom_Å3": {"HSE06": 10.37, "DD-r²SCAN": 10.26, "r²SCAN": 10.41}, "bulk_modulus_GPa": {"HSE06": 212, "DD-r²SCAN": 220, "r²SCAN": 210}, "elastic_constants_in_HSE06_GPa": {"C11": 406, "C12": 140, "C13": 110, "C33": 381, "C44": 123, "C66": 133}, "band_gap_eV": {"HSE06": 5.62, "DD-r²SCAN": 6.79, "r²SCAN": 4.91}, "gap_under_pressure_meV_per_GPa": {"HSE06": 43.7, "DD-r²SCAN": 43.8, "r²SCAN": 42.1, "G₀W₀": 47.5}, "dipole_to_add_per_unit_charge_for_the_conduction_band_in_HSE06_eV": [12.2, 12.2, 4.4, 0.0, 0.0, 0.0]}, "states": [{"charge": 2, "net_spin_μB": 0, "structure_in_HSE06": {"point_group_within_0.1_Å": "m", "in_words": "One O has 4 Al at 1.90 to 1.99 Å, and lies on a site of N, which in the perfect crystal has 4 neighbours at a mean 1.89 Å. A second has the same distances.", "nearest_atoms_Å": ["O 0.76 -1.32 0.00", "O -0.76 1.32 0.00", "Al -0.82 -0.47 0.61", "Al 2.39 -0.43 0.62", "Al 0.83 2.28 0.62", "Al -0.78 1.35 -1.98", "Al 0.78 -3.21 0.62", "Al 0.79 -1.35 -1.98", "Al -2.39 2.28 0.62"]}, "Bader_charges_and_volumes_in_HSE06": "O -1.79 e and 14.8 Å³; O -1.79 e and 14.8 Å³; the perfect host's Al +2.48 e and 3.7 Å³; the perfect host's N -2.48 e and 17.0 Å³", "elastic_dipole_eV": {"HSE06": [-7.7, -7.5, 9.0, 0.0, 0.1, -0.3], "DD-r²SCAN": [-8.3, -8.0, 8.9, 0.0, 0.1, -0.3], "r²SCAN": [-7.4, -7.1, 9.6, 0.0, 0.1, -0.3]}, "relaxation_volume_Å3": {"HSE06": -1.0, "DD-r²SCAN": -1.2, "r²SCAN": -0.7}, "relaxation_volume_with_the_Fermi_level_at_the_conduction_band_Å3": {"HSE06": 13.0, "DD-r²SCAN": 12.8, "r²SCAN": 12.8}, "slopes_of_the_formation_energy": {"meV_per_%_of_biaxial_strain": {"(0 0 1)": {"HSE06": 204, "DD-r²SCAN": 213, "r²SCAN": 199}}, "meV_per_%_of_strain_under_uniaxial_stress": {"[1 0 0], [1 1 0]": {"HSE06": 74, "DD-r²SCAN": 78, "r²SCAN": 73}, "[0 1 0]": {"HSE06": 69, "DD-r²SCAN": 72, "r²SCAN": 67}}}}, {"charge": 0, "net_spin_μB": 0, "structure_in_HSE06": {"point_group_within_0.1_Å": "1", "in_words": "One O lies between the sites, with 3 Al at 1.80 to 1.82 Å. One O has 3 Al at 1.82 to 1.86 Å, and lies 0.27 Å from a site of N, which in the perfect crystal has 4 neighbours at a mean 1.89 Å. A site of N, which in the perfect crystal has 4 neighbours at a mean 1.89 Å, is empty, with 1 Al at 1.56 Å and 3 Al at 1.94 to 2.03 Å from its middle. The host's other largest moves are Al by 0.57 Å.", "nearest_atoms_Å": ["O 1.97 -0.08 0.08", "O -0.61 0.26 -0.24", "Al -0.37 -1.18 0.82", "Al -1.26 -0.12 -1.87", "Al 3.35 -1.07 0.73", "Al -1.26 1.67 0.70", "Al 1.75 -0.18 -1.76", "Al 1.77 1.66 0.71", "Al -2.93 -1.23 0.90"]}, "elastic_dipole_eV": {"HSE06": [6.6, 8.5, 5.6, -2.9, -6.1, 7.1], "DD-r²SCAN": [6.8, 8.6, 5.7, -3.2, -6.5, 7.5], "r²SCAN": [6.7, 8.5, 5.8, -3.1, -6.3, 7.2]}, "relaxation_volume_Å3": {"HSE06": 5.2, "DD-r²SCAN": 5.1, "r²SCAN": 5.3}, "slopes_of_the_formation_energy": {"meV_per_%_of_biaxial_strain": {"(0 0 1)": {"HSE06": -119, "DD-r²SCAN": -122, "r²SCAN": -120}}, "meV_per_%_of_strain_under_uniaxial_stress": {"[1 0 0]": {"HSE06": -30, "DD-r²SCAN": -32, "r²SCAN": -31}, "[1 1 0]": {"HSE06": -127, "DD-r²SCAN": -133, "r²SCAN": -129}, "[0 1 0]": {"HSE06": 31, "DD-r²SCAN": 34, "r²SCAN": 32}}}}, {"charge": -2, "net_spin_μB": 0, "structure_in_HSE06": {"point_group_within_0.1_Å": "1", "in_words": "One O lies between the sites, with 3 Al at 1.72 to 1.85 Å. One O has 3 Al at 1.74 to 1.87 Å, and lies 0.64 Å from a site of N, which in the perfect crystal has 4 neighbours at a mean 1.89 Å. One Al has 1 O at 1.72 Å and 2 N at 1.90 Å, and lies 0.55 Å from a site of Al, which in the perfect crystal has 4 neighbours at a mean 1.89 Å. A site of N, which in the perfect crystal has 4 neighbours at a mean 1.89 Å, is empty, with 4 Al at 1.74 to 1.81 Å from its middle.", "nearest_atoms_Å": ["Al -0.61 -0.91 0.59", "O 0.58 0.26 0.14", "O -0.85 1.95 -0.48", "Al -2.32 2.40 0.33", "Al 2.29 -0.40 0.21", "Al -0.68 1.41 -2.17", "Al 1.01 -1.34 -2.03", "Al 0.77 -3.01 0.37", "Al 0.86 2.08 0.28", "N -2.27 -1.28 -0.24", "N -0.76 -0.43 2.42"]}, "elastic_dipole_eV": {"HSE06": [21.5, 21.5, 0.2, -5.2, -2.7, -0.1], "DD-r²SCAN": [22.0, 22.3, 0.4, -5.6, -2.9, -0.3], "r²SCAN": [21.1, 21.5, -0.1, -5.4, -2.8, -0.3]}, "relaxation_volume_Å3": {"HSE06": 10.2, "DD-r²SCAN": 10.1, "r²SCAN": 10.1}, "relaxation_volume_with_the_Fermi_level_at_the_conduction_band_Å3": {"HSE06": -3.8, "DD-r²SCAN": -3.9, "r²SCAN": -3.4}, "slopes_of_the_formation_energy": {"meV_per_%_of_biaxial_strain": {"(0 0 1)": {"HSE06": -429, "DD-r²SCAN": -441, "r²SCAN": -427}}, "meV_per_%_of_strain_under_uniaxial_stress": {"[1 0 0], [1 1 0], [0 1 0]": {"HSE06": -152, "DD-r²SCAN": -157, "r²SCAN": -152}}}}], "levels": [{"transition": "(+2/0)", "above_the_valence_band_eV": {"HSE06": 4.27, "DD-r²SCAN": 4.89, "r²SCAN": 3.74}, "growth_of_its_distance_from_the_valence_band_meV_per_GPa": {"HSE06": 19, "DD-r²SCAN": 20, "r²SCAN": 19}, "growth_of_its_distance_from_the_conduction_band_meV_per_GPa": {"HSE06": 24, "DD-r²SCAN": 24, "r²SCAN": 23}}, {"transition": "(0/-2)", "above_the_valence_band_eV": {"HSE06": 5.45, "DD-r²SCAN": 6.09, "r²SCAN": 4.89}, "growth_of_its_distance_from_the_valence_band_meV_per_GPa": {"HSE06": 16, "DD-r²SCAN": 16, "r²SCAN": 15}, "growth_of_its_distance_from_the_conduction_band_meV_per_GPa": {"HSE06": 28, "DD-r²SCAN": 28, "r²SCAN": 27}}], "agreement_of_the_methods": "Each of the defect's volumes and slopes has 3 methods. Of the 18 that aren't close to zero, they agree on every sign, and their range is a median 4% of the largest size. They agree on the order of the charges' volumes.", "series_in_HSE06": {"hydrostatic_pressure": {"volume_change_%": [-1.5, 0.0, 1.5], "pressure_GPa": [3.27, 0.0, -3.08], "band_gap_eV": [5.761, 5.623, 5.485], "charge_+2": {"change_in_formation_energy_meV": [-20, 0, 18], "the_same_at_the_conduction_band_meV": [257, 0, -257], "mean_distance_from_O_to_its_4_nearest_Al_Å": [1.944, 1.956, 1.968]}, "charge_0": {"change_in_formation_energy_meV": [100, 0, -105], "mean_distance_from_O_to_its_3_nearest_Al_Å": [1.819, 1.825, 1.832]}, "charge_-2": {"change_in_formation_energy_meV": [195, 0, -204], "mean_distance_from_O_to_its_3_nearest_Al_Å": [1.796, 1.8, 1.804]}, "(+2/0)_above_the_valence_band_eV": [4.326, 4.266, 4.205], "(0/-2)_above_the_valence_band_eV": [5.496, 5.449, 5.399]}, "biaxial_strain_on_(0 0 1)": {"strain_%": [-2.0, -1.0, 0.0, 1.0, 2.0], "stress_GPa": [-10.51, -5.05, 0.0, 4.65, 8.92], "volume_change_per_unit_strain": 1.42, "band_gap_eV": [6.014, 5.84, 5.623, 5.405, 5.189], "rise_of_the_valence_top_beyond_its_mean_slope_meV": [28, -2, 0, -4, -15], "charge_+2": {"change_in_formation_energy_meV": [-373, -213, 0, 188, 351], "the_same_at_the_conduction_band_meV": [410, 222, 0, -247, -516], "mean_distance_from_O_to_its_4_nearest_Al_Å": [1.934, 1.945, 1.956, 1.967, 1.979]}, "charge_0": {"change_in_formation_energy_meV": [172, 104, 0, -131, -281], "mean_distance_from_O_to_its_3_nearest_Al_Å": [1.823, 1.823, 1.825, 1.829, 1.833]}, "charge_-2": {"change_in_formation_energy_meV": [761, 425, 0, -431, -861], "mean_distance_from_O_to_its_3_nearest_Al_Å": [1.777, 1.788, 1.8, 1.81, 1.821]}, "(+2/0)_above_the_valence_band_eV": [4.538, 4.424, 4.266, 4.107, 3.95], "(0/-2)_above_the_valence_band_eV": [5.744, 5.609, 5.449, 5.299, 5.159]}, "uniaxial_stress_along_[1 0 0]_unless_another_is_named": {"strain_%": [-1.0, 0.0, 1.0], "stress_GPa": [-3.53, 0.0, 3.35], "volume_change_per_unit_strain": 0.51, "band_gap_eV": [5.698, 5.623, 5.544], "charge_+2": {"direction": ["[1 0 0]", null, "[0 1 0]"], "change_in_formation_energy_meV": [-76, 0, 65], "the_same_at_the_conduction_band_meV": [75, 0, -92], "mean_distance_from_O_to_its_4_nearest_Al_Å": [1.952, 1.956, 1.959]}, "charge_0": {"direction": ["[0 1 0]", null, "[1 1 0]"], "change_in_formation_energy_meV": [-34, 0, -132], "mean_distance_from_O_to_its_3_nearest_Al_Å": [1.82, 1.825, 1.824]}, "charge_-2": {"direction": ["[1 1 0]", null, "[0 1 0]"], "change_in_formation_energy_meV": [150, 0, -153], "mean_distance_from_O_to_its_3_nearest_Al_Å": [1.797, 1.8, 1.802]}, "(+2/0)_above_the_valence_band_eV": [4.287, 4.266, 4.167], "(0/-2)_above_the_valence_band_eV": [5.541, 5.449, 5.438]}}, "run_times": ["HSE06 relaxation and search for lower states of the perfect supercell, in the DFT code (160 atoms): 27 s on one H200.", "HSE06 relaxation and search for lower states, in the DFT code, 3 runs (160 atoms): 28 to 33 s each on one H200.", "HSE06 relaxations and searches for lower states under strain of the perfect supercell, in the DFT code, 4 runs (160 atoms): 36 to 61 s each on one H200.", "HSE06 relaxations and searches for lower states under strain of the perfect supercell, in the DFT code (160 atoms): 39 s on one H100.", "HSE06 relaxations and searches for lower states under strain, in the DFT code, 3 runs (160 atoms): 132 to 154 s each on one H200.", "DD-r²SCAN relaxation and search for lower states of the perfect supercell, in the DFT code (160 atoms): 27 s on one H200.", "DD-r²SCAN relaxation and search for lower states, in the DFT code, 3 runs (160 atoms): 37 to 41 s each on one H200.", "r²SCAN relaxation and search for lower states of the perfect supercell, in the DFT code (160 atoms): 79 s on 8 vCPUs (AMD EPYC).", "r²SCAN relaxation and search for lower states, in the DFT code, 3 runs (160 atoms): 68 to 134 s each on 8 vCPUs (AMD EPYC)."]}